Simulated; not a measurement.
{"property": "nucleation of a metal on a surface: a small cluster, flat against heaped", "metal": "Sb", "atoms": 5, "substrate": "Ta(110)", "series": ["Sb clusters on Ta(110), by the number of atoms", "Clusters of 5 atoms on Ta(110), by the metal", "Clusters of 5 Sb atoms, by the substrate"], "slab": "The slab was cut from the bulk crystal, and its lowest 48 atoms are held. Its cell has 96 atoms.", "method": "Plane-wave PAW DFT, with a dipole correction, a 3×3 k-mesh and 0.15 eV of Gaussian smearing, from which the energies are extrapolated to none. r²SCAN+rVV10 (cutoff 450 eV) chose the structures. RPBE (420 eV) and PBEsol (420 eV) relaxed those again wherever they give a value, with no wider search. Each of these has its own lattice constant. In the DFT code each final energy had a search for lower electronic states with collinear spins, which doesn't try every magnetic order. There is no spin–orbit, zero-point or thermal term, and no vibrations were calculated. The free atom is in each method's lowest state, which needn't be the real atom's.", "search": "The learned potentials PET-MAD-S v1.6.0 and PET-OMat-S v1.0.0 (with D3) relaxed 200 random, grown and altered starts, and any that split or came within 4.3 Å of its periodic image was dropped. r²SCAN+rVV10 at 450 eV on a 2×2 k-mesh shifted off Γ began to relax 15 of their low structures, and went on with 5, of which 4 had the full settings. A potential also chose some of the relaxations' steps, but every structure here ends on DFT's own forces (at most 0.06 eV/Å, or 0.08 in the other relaxed methods).", "definitions": "A cluster is heaped if an atom sits on top of others, or stands over 1.2 Å above one and clearly further from the slab, so an upright one counts. Any other is called flat, and can be tilted, puckered or even three-dimensional. Either may be a saddle. One under which a bond of the slab has parted counts apart, as reacted. Reactions, alloying and defects weren't searched for. But for their difference, the energies are of the lower of flat and heaped, and a positive binding is a gain.", "known_errors": "This method missed our own marks against measurements. In r²SCAN+rVV10, dimers' binding on metals had a median error of 47% (0.09 eV; always guessing the measured median gives 34%), too strong in 6 of 14, with the right sign in 10 of 11 changes over 0.1 eV. Lone atoms' binding, nearly all on metals, had a median error of 26% (0.53 eV; always guessing the measured median gives 15%), too strong in 21 of 26, with the right sign in 48 of 62 changes over 0.1 eV. Whether the flat cluster of six is the lower gave the observed wetting in 50 of 59 pairs, and wrongly said 'wets' in 9 and 'does not wet' in 0, while guessing that metals alone are wetted gets 50. No nitride, silica or passivated face was among these. A search of twice the effort from another seed, on 25 random pairs of this sort, ended over 0.1 eV lower for 8 of 129 structures and as much higher for 1 (by at most 1.2 eV, or 11% of that one's binding against free atoms). It found 6 forms that the first hadn't, and missed 3. With a denser mesh (and a metal one layer thicker) or a wider sheet, the binding per atom of 12 clusters of four against free atoms moved by at most 0.09 eV (2%). Heaped less flat moved by at most 0.11 eV (10% of its mean size), but for one case whose new search missed the lowest heap, by 2.0 eV.", "energies_eV": {"heaped less flat, for the whole cluster (positive if flat is lower)": {"r²SCAN+rVV10": 5.26, "RPBE": 4.53, "PBEsol": 4.93}, "binding per atom, against lone adatoms": {"r²SCAN+rVV10": 0.0, "RPBE": -0.02, "PBEsol": 0.05}, "binding of the last atom, against a lone adatom": {"r²SCAN+rVV10": 0.09, "RPBE": 0.03, "PBEsol": 0.13}, "binding per atom, against free atoms": {"r²SCAN+rVV10": 4.73, "RPBE": 3.98, "PBEsol": 4.86}, "binding against two clusters, of 3 and 2 atoms": {"r²SCAN+rVV10": 0.09, "RPBE": 0.02, "PBEsol": 0.1}}, "agreement_on_the_sign": {"heaped less flat, for the whole cluster (positive if flat is lower)": "all 3 methods agree", "binding per atom, against lone adatoms": "too close to tell, as a value is within 0.04 eV of zero"}, "structures_in_r²SCAN+rVV10": {"surface_cell_ang": [[11.41, -8.07], [7.61, 10.76]], "flat": {"shape": "planar", "raised_atoms": 0, "distances_between_neighbours_ang": [3.07, 3.07, 3.12, 3.12], "each_atom's_nearest_in_the_slab_ang": ["Ta 2.77, Ta 2.86", "Ta 2.77, Ta 2.94, Ta 3.16", "Ta 2.83, Ta 2.83, Ta 3.18, Ta 3.18", "Ta 2.77, Ta 2.94, Ta 3.16", "Ta 2.77, Ta 2.86, Ta 3.05"], "heights_over_the_clean_slab's_highest_atom_but_H_ang": [2.23, 2.31, 2.31, 2.31, 2.23], "largest_move_of_a_slab_atom_but_H_ang": 0.16, "bader_charge_e": -2.52, "atoms'_Hirshfeld_moments_muB": [0.0, 0.0, 0.0, 0.0, 0.0], "moment_of_the_cell_muB": 0.0, "work_function_eV": 4.98, "binding_within_the_cluster_lifted_off_and_frozen_eV": 5.56, "binding_of_that_frozen_cluster_to_the_slab_eV": 18.08, "distance_to_its_periodic_image_ang": 4.5, "atoms_from_its_middle_ang": ["Sb -3.94 2.65 -0.05", "Sb -0.89 2.99 0.03", "Sb 0.00 0.00 0.04", "Sb 0.89 -2.99 0.03", "Sb 3.94 -2.65 -0.05"], "nearest_slab_atoms_ang": ["Ta -4.80 1.24 -2.27", "Ta 4.80 -1.24 -2.26", "Ta -0.08 -4.17 -2.28", "Ta 0.08 4.17 -2.28", "Ta 0.98 1.44 -2.19", "Ta -0.98 -1.44 -2.19", "Ta -2.80 4.11 -2.22", "Ta 2.80 -4.11 -2.22", "Ta -1.94 1.29 -2.13", "Ta 1.94 -1.29 -2.13", "Ta 5.71 -4.03 -2.12"]}, "heaped": {"shape": "three-dimensional", "raised_atoms": 2, "distances_between_neighbours_ang": [2.7, 2.77, 2.95, 2.98, 3.42, 3.57], "each_atom's_nearest_in_the_slab_ang": ["Ta 2.70, Ta 2.81, Ta 3.08", "Ta 2.69, Ta 2.81, Ta 2.99", "Ta 4.97", "Ta 4.63", "Ta 2.77, Ta 2.78, Ta 2.95"], "heights_over_the_clean_slab's_highest_atom_but_H_ang": [2.16, 2.12, 4.86, 4.57, 2.17], "largest_move_of_a_slab_atom_but_H_ang": 0.28, "bader_charge_e": -1.67, "atoms'_Hirshfeld_moments_muB": [0.0, 0.0, 0.0, 0.0, 0.0], "moment_of_the_cell_muB": 0.0, "work_function_eV": 4.72, "binding_within_the_cluster_lifted_off_and_frozen_eV": 8.19, "binding_of_that_frozen_cluster_to_the_slab_eV": 10.2, "distance_to_its_periodic_image_ang": 9.3, "atoms_from_its_middle_ang": ["Sb 0.59 2.15 -1.02", "Sb -1.79 -0.97 -1.05", "Sb -1.52 -0.62 1.68", "Sb 0.93 0.49 1.39", "Sb 1.78 -1.05 -1.00"], "nearest_slab_atoms_ang": ["Ta -2.46 -2.45 -3.19", "Ta 1.66 3.36 -3.18", "Ta 0.43 -2.31 -3.07", "Ta 2.52 0.61 -3.11", "Ta -0.40 0.47 -3.04", "Ta 3.46 -2.25 -3.11", "Ta -3.32 0.54 -3.13", "Ta -1.40 3.18 -3.12"]}}, "lone_adatom": {"binding_against_the_free_atom_eV": {"r²SCAN+rVV10": 4.73, "RPBE": 4.0, "PBEsol": 4.81}, "in_r²SCAN+rVV10": {"each_atom's_nearest_in_the_slab_ang": ["Ta 2.76, Ta 2.76, Ta 3.11, Ta 3.11"], "heights_over_the_clean_slab's_highest_atom_but_H_ang": [2.12], "largest_move_of_a_slab_atom_but_H_ang": 0.13, "bader_charge_e": -0.7, "atoms'_Hirshfeld_moments_muB": [0.0], "moment_of_the_cell_muB": 0.0, "work_function_eV": 5.01}}, "free_atom's_unpaired_electrons": {"r²SCAN+rVV10": 3.0, "RPBE": 3.0, "PBEsol": 3.0}, "clean_slab_in_r²SCAN+rVV10": {"work_function_eV": 4.99}, "other_runs": "Those of the lone adatom, the clean slab and the other references are in this pair's record of two atoms, and each smaller cluster's in its own.", "run_times": ["search for a cluster's structures on the learned potential PET-MAD-S v1.6.0 (101 atoms): 373 s on 8 vCPUs (Intel Xeon).", "search for a cluster's structures on the learned potential PET-OMat-S v1.0.0 (101 atoms): 291 s on 8 vCPUs (Intel Xeon).", "r²SCAN+rVV10 points of a first look at a cluster (first steps chosen on PET-MAD-S v1.6.0, corrected to them), in the DFT code, 9 runs (101 atoms): 330 to 696 s each on 8 vCPUs (AMD EPYC, AMD EPYC 9755, Intel Xeon).", "r²SCAN+rVV10 points of a first look at a cluster (first steps chosen on PET-OMat-S v1.0.0, corrected to them), in the DFT code, 6 runs (101 atoms): 465 to 853 s each on 8 vCPUs (AMD EPYC 9755, Intel Xeon).", "r²SCAN+rVV10 points that relax a cluster (first steps chosen on PET-MAD-S v1.6.0, corrected to them), in the DFT code, 2 runs (101 atoms): 531 to 4,392 s each on 8 vCPUs (AMD EPYC 9755).", "r²SCAN+rVV10 points that relax a cluster, with the search for lower states (first steps chosen on PET-OMat-S v1.0.0, corrected to them), in the DFT code, 2 runs (101 atoms): 1,706 to 2,025 s each on 32 vCPUs (AMD EPYC 9755, Intel Xeon).", "r²SCAN+rVV10 points that relax a cluster, with the search for lower states (first steps chosen on PET-MAD-S v1.6.0, corrected to them), in the DFT code, 2 runs (101 atoms): 2,243 to 5,890 s each on 32 vCPUs (AMD EPYC 9755, Intel Xeon).", "RPBE points that relax a cluster, with the search for lower states (first steps chosen on PET-OMat-S v1.0.0, corrected to them), in the DFT code (101 atoms): 947 s on 32 vCPUs (AMD EPYC 9755).", "PBEsol points that relax a cluster, with the search for lower states (first steps chosen on PET-OMat-S v1.0.0, corrected to them), in the DFT code (101 atoms): 1,449 s on 32 vCPUs (Intel Xeon).", "r²SCAN+rVV10 single points of a cluster lifted off its slab, with the search for lower states, in the DFT code, 2 runs (5 atoms): 81 to 327 s each on 8 vCPUs (AMD EPYC, AMD EPYC 9755).", "RPBE points that relax a cluster, with the search for lower states (first steps chosen on PET-MAD-S v1.6.0, corrected to them), in the DFT code (101 atoms): 1,239 s on 32 vCPUs (AMD EPYC 9755).", "PBEsol points that relax a cluster, with the search for lower states (first steps chosen on PET-MAD-S v1.6.0, corrected to them), in the DFT code (101 atoms): 755 s on 32 vCPUs (AMD EPYC 9755)."]}